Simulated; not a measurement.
{"formula": "BaSrBi2O6", "space_group": "P2_1", "property": "elastic stiffness", "method": {"name": "r²SCAN, from the stresses under strains of about 1% with the atoms relaxed, at 0 K", "program": "dft", "known_error": "In our tests of r²SCAN on semiconductors and insulators without moments, the bulk modulus was typically 6% from the measured one (167 crystals), and the shear modulus 4%, mostly too high (57)."}, "notes": ["The constants are the independent ones, in Voigt's notation, with x along a and y in the plane of a and b.", "The first three moduli are a polycrystal's, as Hill's means of Reuss's and Voigt's bounds, and they give the sound speeds and the Debye temperature. The hydrostatic bulk modulus is a single crystal's, in the limit of zero pressure. The minimum conductivity is Cahill's estimate of what vibrations alone would carry in the same solid fully disordered, at high temperature, and isn't the crystal's.", "An elastically stable crystal can still have unstable vibrations.", "The values leave out spin–orbit coupling.", "The remaining notes are on the crystal's structure and ground state.", "With spin–orbit coupling a gap in r²SCAN is usually too narrow, so it needn't be nearer the real one than the gap without."], "structure": {"cell": {"a": 6.044, "b": 6.135, "c": 8.67, "beta": 90.56}, "sites": [["Ba", "2a", 0.2417, 0, 0.0014], ["Sr", "2a", 0.2616, 0.9242, 0.5], ["Bi", "2a", 0.2472, 0.4691, 0.2604], ["Bi", "2a", 0.2482, 0.4681, 0.7407], ["O", "2a", 0.0378, 0.7737, 0.7784], ["O", "2a", 0.0523, 0.7549, 0.2186], ["O", "2a", 0.1491, 0.5071, 0.4962], ["O", "2a", 0.3175, 0.4534, 0.0224], ["O", "2a", 0.4436, 0.193, 0.3128], ["O", "2a", 0.4763, 0.1717, 0.6884]], "relaxed_in": "r²SCAN", "starting_structure": "a guess, made by putting other elements into another crystal's structure, and relaxing or resizing it with learned potentials"}, "values": {"bulk_modulus_GPa": 113, "shear_modulus_GPa": 50.5, "young_modulus_GPa": 132, "poisson_ratio": 0.31, "elastically_stable": true, "elastic_constants_GPa": {"C11": 179, "C12": 92.5, "C13": 80.3, "C22": 182, "C23": 74.8, "C33": 167, "C44": 54.2, "C55": 46.3, "C66": 62.4, "C15": -1.6, "C25": -5.2, "C35": 7.8, "C46": -3.7}, "density_g_per_cm3": 7.63, "hydrostatic_bulk_modulus_GPa": 113, "bulk_modulus_bounds_GPa": [113, 114], "shear_modulus_bounds_GPa": [49.8, 51.2], "universal_anisotropy_index": 0.14, "bulk_over_shear_modulus": 2.24, "young_moduli_along_x_y_z_GPa": [118, 124, 120], "linear_compressibilities_along_x_y_z_per_TPa": [2.6, 2.72, 3.53], "longitudinal_sound_speed_km_per_s": 4.86, "transverse_sound_speed_km_per_s": 2.57, "mean_sound_speed_km_per_s": 2.88, "debye_temperature_K": 339, "minimum_lattice_thermal_conductivity_W_per_m_K": 0.87}, "ground_state": {"method": "r²SCAN", "program": "dft", "energy_above_hull_meV_per_atom": 4, "magnetic_order": "none"}, "notes_on_the_results": {"notes": ["The remaining notes are on the crystal's structure and ground state.", "At its size, the gap in r²SCAN is typically 20 to 40% too narrow, by our tests, and can be under half the real one."]}, "run_times": {"this_property": ["r²SCAN relaxation in a fixed cell for the elastic constants, 9 runs (20 atoms, 168 k-points): from 52 s (4 steps) to 2.0 min (7 steps) on 16 vCPUs (AMD EPYC), summing to 13 min.", "r²SCAN single point for the elastic constants (20 atoms, 168 k-points): 23 s on 16 vCPUs (AMD EPYC).", "Together these used 3.4 vCPU-hours."]}}